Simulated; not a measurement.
{"material": "P4₁32 Nb₃Al₂C(110) on Pm-3m Ca₃SnO(110)", "family": "metals on semiconductors and insulators", "design": {"substrate": "Ca3SnO", "film": "Nb3Al2C", "fit": 1}, "method": "One abrupt interface between two stoichiometric slabs in vacuum, at 0 K, with the film strained to the substrate. Indices are on the axes of each space group's standard setting. Each crystal was relaxed beforehand in r²SCAN+rVV10 in VASP. The learned potential PET-MAD ranked its faces and endings, and with D3 chose the arrangement, and but for magnetic metals and some other magnets set the film's thinning and inner displacements and each slab's far face, which DFT holds as they are. r²SCAN+rVV10 in our DFT code (PAW, 480 eV, dipole correction) relaxed up to 6 Å on each side of the interface, and the same atoms of each slab alone, for up to three pairs of endings. The values are those of the pair with the highest work of separation less the cost of its two cuts, which is the potential's less what the bare slabs gain in DFT. Band edges are those of the unstrained bulk crystals in HSE06, plus any spin–orbit shift from r²SCAN in VASP, lined up by the atoms' potentials in each slab's middle, and followed to the interface along any field there.", "check_against_measurements": {"summary": "The barriers were compared with published measurements on 249 pairs, whatever face was measured and with a pair's two barriers related by its measured gap, and were 0.45 eV off for electrons and 0.53 for holes (root mean square), with the largest misses on wide gaps. Their differences between two substrates under one metal beat predicting none, though for electrons only narrowly without the gaps of over 5 eV, but those between two metals on one substrate didn't: they were 0.44 eV off against 0.38, though 70% of those measured at 0.2 eV or more had the right sign. The works were compared with those of 62 pairs, mostly from liquid drops on ceramics or glass and then raised by 28% (the median by which the solid metals' calculated surface energies exceed their liquids' measured surface tensions), and were 0.76 J/m² too high on average, most of all on nitrides, SiC and diamond, and their differences were worse than predicting none (1.04 against 0.54 J/m²). The dipole is unchecked. Where two metals' barriers were calculated to differ by 0.65 eV or more, the measured difference was typically a third of that, so a ranking of metals is the calculation's, and may not hold in real contacts. The 25 electron barriers that were calculated at 0.6 eV or less, with 1.5 eV or more for holes, were 0.5 eV too low on average. About a fifth of the library was added after this comparison: most of its magnets, ordered alloys and semimetals, every crystal of over 24 atoms, and those with Pr, Nd or a noble gas. Eleven electron barriers with those metals, seven of them Cr's, were then 0.77 eV off, or 0.43 without Cr on BN, which was 2.2 eV too low. Three more were stopped unfinished.", "properties": {"electron barrier": {"bar": "missed, with an error in a change of substrate of 0.63 eV, against a bar of 0.40 and 1.31 for predicting no change", "least_change_taken_as_resolved": "0.65 eV"}, "hole barrier": {"bar": "missed, with an error in a change of substrate of 0.80 eV, against a bar of 0.40 and 1.71 for predicting no change", "least_change_taken_as_resolved": "0.8 eV"}}, "failed": {"a barrier's change between two metals on one substrate": "an error of 0.44 eV, against a bar of 0.40 and 0.38 for predicting no change", "work of separation": "an error in a change of 1.04 J/m², against a bar of 0.45 and 0.54 for predicting no change"}}, "known_limit": "Against measurements of liquid metals on crystals with a gap, this method's works of separation did worse than predicting no change. They are those of ideal, clean faces, and can be many times the measured ones, above all on diamond, SiC and nitrides.", "warnings": ["Nothing tests how far the two crystals would react in time, or whether this interface could be grown. Other faces, endings or oxygen contents can give very different values."], "caution": "Some of these results are doubtful; see the notes after them.", "substrate": {"formula": "Ca3SnO", "space_group": "Pm-3m", "lattice_lengths_A": [4.809, 4.809, 4.809], "face": "(110)", "cells_in_the_ending": 1, "outer_planes_before_relaxing": "Ca, CaSnO at 1.7 Å (the cut goes through a plane of Ca₂, and leaves it partly filled, with Ca)", "on_the_relaxed_bare_face": "each element's outermost atom lies at a depth of 0.0 Å for Ca, 1.4 Å for O and 1.4 Å for Sn", "hse06_gap_eV": 0.24, "r2scan_rvv10_gap_without_spin_orbit_coupling_eV": 0.12, "spin_orbit_coupling_included": true, "bare_ionisation_energy_eV": 1.86, "bare_electron_affinity_eV": 1.62}, "film": {"formula": "Nb3Al2C", "space_group": "P4_132", "lattice_lengths_A": [7.081, 7.081, 7.081], "face": "(110)", "cells_in_the_ending": 1, "outer_planes_before_relaxing": "Al₂C, Nb₂ at 0.4 Å, Nb at 0.8 Å, Nb₂C₂ at 1.3 Å", "on_the_relaxed_bare_face": "each element's outermost atom lies at a depth of 0.0 Å for C, 0.0 Å for Al and 0.4 Å for Nb", "note": "The lattice lengths are the unstrained crystal's, and the bare levels the strained film's.", "bare_work_function_eV": 4.23}, "fit": "1 cell of Nb₃Al₂C(110) on 2 of Ca₃SnO(110), with [001] along [1-10], in 65.4 Å² and 142 atoms; the film is strained by −4.0% and −4.0% in the plane and +2.5% along its normal", "values": {"electron_barrier_eV": 0.5, "hole_barrier_eV": -0.26, "work_of_separation_J_per_m2": 1.68, "shortest_distance_across_A": 2.66, "interface_dipole_eV": 2.11}, "standard_errors": {"work_of_separation_J_per_m2": 0.06, "electron_barrier_eV": 0.26, "hole_barrier_eV": 0.26, "interface_dipole_eV": 0.28, "shortest_distance_across_A": 0.24}, "definitions": {"electron_barrier_eV": "The substrate's conduction edge less the Fermi level.", "hole_barrier_eV": "The Fermi level less the substrate's valence edge.", "work_of_separation_J_per_m2": "The energy to part the interface into two relaxed slabs, with the film still strained.", "shortest_distance_across_A": "The shortest distance between an atom of the substrate and one of the film.", "interface_dipole_eV": "How far joining raises the film's levels against the substrate's, from where a common vacuum level puts them.", "standard_errors": "Rough allowances for tied endings, a field in a slab, charge in r²SCAN's bands or a semimetal's gap on the k-mesh. They aren't statistical, and leave out the method's own error."}, "search": ["the learned potential PET-MAD, with D3's dispersion, relaxed 30 placings of 3 pairs of endings, and has a work of separation of 1.74 J/m² for this one", "Ca₃SnO ends, before relaxing and in one cell of its face, in Ca, CaSnO at 1.7 Å (the cut goes through a plane of Ca₂, and leaves it partly filled, with Ca)", "Nb₃Al₂C ends, before relaxing and in one cell of its face, in Al₂C, Nb₂ at 0.4 Å, Nb at 0.8 Å, Nb₂C₂ at 1.3 Å", "Nb₃Al₂C is chiral, and the search may have laid it in either hand"], "other_endings": ["in the same DFT with Nb₃Al₂C ending in Nb₂Al₂, Al₂C at 0.8 Å, Nb₂ at 1.3 Å, Nb at 1.7 Å, which ranks 0.03 J/m² behind: electron barrier 0.48 eV, hole barrier −0.24 eV, dipole +2.00 eV and work of separation 1.64 J/m², with a bare work function of 4.10 eV for Nb₃Al₂C and Nb–O nearest across (its joined cell's furthest atom, of Ca, moved 0.56 Å; less sure, for charge in r²SCAN's own bands and a negative barrier)", "in the same DFT with Nb₃Al₂C ending in Nb₂Al₂, Nb₂Al₂ at 1.0 Å, Al₂C at 1.8 Å, Nb₂ at 2.2 Å, which ranks 0.11 J/m² behind: electron barrier 0.42 eV, hole barrier −0.18 eV, dipole +1.91 eV and work of separation 1.57 J/m², with a bare work function of 3.95 eV for Nb₃Al₂C and Nb–Sn nearest across (its joined cell's furthest atom, of Ca, moved 0.49 Å; less sure, for charge in r²SCAN's own bands and a negative barrier)", "another pair of endings ties with the first, in this ranking or in the potential's alone, so its values could have come first"], "bonding": "shortest distance across 2.66 Å (C–Ca, the film's atom first); contacts within 1.17 times their covalent radii and 0.7 Å of both atoms' shortest: C–Ca 3.1 per nm² at 2.66–2.81 Å, Al–Sn 1.5 per nm² at 2.86 Å, Nb–Ca 7.6 per nm² at 2.97–3.56 Å, Al–Ca 7.6 per nm² at 3.00–3.41 Å, Nb–Sn 3.1 per nm² at 3.10–3.12 Å", "structure": {"cell_A": [[0.0, 6.801, 0.0], [-9.618, 0.0, 0.0], [0.0, 0.0, 53.76]], "symbols": "Ca Ca Sn O Ca Ca Ca Sn O Ca Ca Ca Sn O Ca Ca Ca Sn O Ca Ca Ca Sn O Ca Ca Ca Sn O Ca Ca Ca Sn O Ca Ca Ca Sn O Ca Ca Ca Sn O Ca Ca Ca Sn O Ca Ca Ca Sn O Ca Ca Ca Sn O Ca Ca Ca Sn O Ca Ca Ca Sn O Ca Al Al Nb Nb Nb Nb Al Al Al Al C Nb Nb Nb Nb Nb C C Nb Nb Nb Al Al C Al Al Nb Nb Nb Nb Al Al Al Al C Nb Nb Nb Nb Nb C C Nb Nb Nb Al Al C Al Al Nb Nb Nb Nb Al Al Al Al C Nb Nb Nb Nb Nb C C Nb Nb Nb Al Al C", "substrate_atoms": 70, "positions_from_the_learned_potential_A": [[-2.41, 5.44, 7.39], [-4.81, 3.31, 8.7], [-4.81, 6.73, 8.8], [-2.41, 3.6, 8.74], [-2.41, 1.62, 10.23], [-2.41, 5.02, 10.57], [-4.81, 0.03, 12.14], [-4.81, 3.36, 12.15], [-2.41, 6.8, 12.17], [-2.4, 5.1, 13.83], [-2.4, 1.7, 13.83], [-4.81, 3.4, 15.53], [-4.81, 0.0, 15.53], [-2.4, 3.4, 15.53], [-2.4, 1.7, 17.23], [-2.4, 5.1, 17.23], [-4.81, 0.0, 18.93], [-4.81, 3.4, 18.93], [-2.4, 0.0, 18.93], [-2.4, 5.1, 20.63], [-2.4, 1.7, 20.63], [-4.81, 3.4, 22.33], [-4.81, 0.0, 22.33], [-2.4, 3.4, 22.33], [-2.4, 1.7, 24.03], [-2.4, 5.1, 24.03], [-4.81, 0.02, 25.64], [-4.81, 3.36, 25.7], [-2.46, 6.8, 25.71], [-2.46, 5.0, 27.29], [-2.51, 1.65, 27.58], [-4.7, 3.27, 29.66], [-4.8, 0.04, 29.44], [-2.45, 3.51, 28.96], [-2.2, 5.24, 30.47], [-7.22, 5.44, 7.39], [-0.0, 3.31, 8.7], [-0.0, 6.73, 8.8], [-7.22, 3.6, 8.74], [-7.21, 1.62, 10.23], [-7.21, 5.02, 10.57], [-0.0, 0.03, 12.14], [-0.0, 3.36, 12.15], [-7.22, 6.8, 12.17], [-7.21, 5.1, 13.83], [-7.21, 1.7, 13.83], [0.0, 3.4, 15.53], [0.0, 0.0, 15.53], [-7.21, 3.4, 15.53], [-7.21, 1.7, 17.23], [-7.21, 5.1, 17.23], [0.0, 0.0, 18.93], [0.0, 3.4, 18.93], [-7.21, 0.0, 18.93], [-7.21, 5.1, 20.63], [-7.21, 1.7, 20.63], [0.0, 3.4, 22.33], [0.0, 0.0, 22.33], [-7.21, 3.4, 22.33], [-7.21, 1.7, 24.03], [-7.21, 5.1, 24.03], [-9.61, 0.04, 25.79], [-0.0, 3.38, 25.67], [-7.16, 6.78, 25.72], [-7.14, 4.97, 27.29], [-7.06, 1.62, 27.66], [-9.61, 3.14, 29.03], [-0.03, 6.76, 28.98], [-7.2, 3.48, 28.97], [-7.54, 5.12, 30.47], [-4.24, 4.62, 46.37], [-1.77, 3.9, 46.37], [-7.08, 5.45, 46.17], [-8.55, 3.06, 46.17], [-3.9, 1.97, 45.33], [-2.13, 6.55, 45.33], [-6.62, 1.25, 45.31], [-9.02, 0.45, 45.32], [-4.86, 6.33, 44.57], [-1.16, 2.18, 44.57], [-7.82, 4.26, 44.65], [-5.78, 3.71, 44.18], [-0.25, 4.81, 44.18], [-3.01, 4.26, 43.73], [-7.4, 5.93, 43.28], [-8.24, 2.59, 43.28], [-4.21, 2.55, 43.28], [-1.81, 5.97, 43.28], [-3.01, 0.86, 42.78], [-0.23, 0.32, 42.38], [-5.8, 1.4, 42.38], [-1.14, 2.92, 42.02], [-4.89, 5.6, 42.02], [-7.82, 0.86, 41.99], [-9.02, 4.64, 41.28], [-6.62, 3.87, 41.28], [-2.19, 5.42, 41.14], [-3.83, 3.1, 41.14], [-8.64, 2.01, 40.31], [-7.0, 6.51, 40.31], [-1.81, 1.24, 40.17], [-4.21, 0.48, 40.17], [-0.07, 6.32, 39.43], [-5.95, 2.19, 39.43], [-3.01, 4.26, 39.47], [-0.98, 3.72, 39.07], [-5.04, 4.8, 39.06], [-7.82, 4.26, 38.64], [-2.58, 5.96, 38.16], [-3.44, 2.56, 38.16], [-9.03, 2.56, 38.16], [-6.61, 5.96, 38.16], [-7.82, 0.86, 37.68], [-5.04, 0.32, 37.26], [-0.98, 1.4, 37.26], [-5.95, 2.92, 36.91], [-0.08, 5.59, 36.91], [-3.01, 0.87, 36.84], [-4.21, 4.63, 36.17], [-1.81, 3.88, 36.16], [-7.01, 5.41, 36.04], [-8.64, 3.11, 36.03], [-3.85, 2.01, 35.14], [-2.19, 6.5, 35.17], [-6.61, 1.24, 35.07], [-9.04, 0.49, 35.07], [-4.85, 6.33, 34.34], [-1.16, 2.2, 34.33], [-7.84, 4.23, 34.35], [-5.8, 3.71, 33.95], [-0.24, 4.83, 33.91], [-3.01, 4.25, 33.49], [-7.39, 6.03, 33.25], [-8.23, 2.51, 33.06], [-4.27, 2.64, 32.84], [-1.76, 5.98, 32.92], [-3.02, 0.9, 32.59], [-0.18, 0.38, 32.07], [-5.81, 1.32, 32.28], [-1.08, 2.9, 31.92], [-4.93, 5.54, 31.92], [-7.79, 0.79, 31.82]], "relaxed_positions_A": [[-2.41, 5.44, 7.39], [-4.81, 3.31, 8.7], [-4.81, 6.73, 8.8], [-2.41, 3.6, 8.74], [-2.41, 1.62, 10.23], [-2.41, 5.02, 10.57], [-4.81, 0.03, 12.14], [-4.81, 3.36, 12.15], [-2.41, 6.8, 12.17], [-2.4, 5.1, 13.83], [-2.4, 1.7, 13.83], [-4.81, 3.4, 15.53], [-4.81, 0.0, 15.53], [-2.4, 3.4, 15.53], [-2.4, 1.7, 17.23], [-2.4, 5.1, 17.23], [-4.81, 0.0, 18.93], [-4.81, 3.4, 18.93], [-2.4, 0.0, 18.93], [-2.4, 5.1, 20.63], [-2.4, 1.7, 20.63], [-4.81, 3.4, 22.33], [-4.81, 0.0, 22.33], [-2.4, 3.4, 22.33], [-2.4, 1.7, 24.03], [-2.4, 5.1, 24.03], [-4.81, 0.02, 25.69], [-4.81, 3.37, 25.74], [-2.44, 6.8, 25.7], [-2.39, 5.01, 27.27], [-2.47, 1.64, 27.59], [-4.77, 3.36, 29.34], [-4.8, 0.07, 29.45], [-2.42, 3.52, 28.91], [-2.22, 5.19, 30.51], [-7.22, 5.44, 7.39], [-0.0, 3.31, 8.7], [-0.0, 6.73, 8.8], [-7.22, 3.6, 8.74], [-7.21, 1.62, 10.23], [-7.21, 5.02, 10.57], [-0.0, 0.03, 12.14], [-0.0, 3.36, 12.15], [-7.22, 6.8, 12.17], [-7.21, 5.1, 13.83], [-7.21, 1.7, 13.83], [0.0, 3.4, 15.53], [0.0, 0.0, 15.53], [-7.21, 3.4, 15.53], [-7.21, 1.7, 17.23], [-7.21, 5.1, 17.23], [0.0, 0.0, 18.93], [0.0, 3.4, 18.93], [-7.21, 0.0, 18.93], [-7.21, 5.1, 20.63], [-7.21, 1.7, 20.63], [0.0, 3.4, 22.33], [0.0, 0.0, 22.33], [-7.21, 3.4, 22.33], [-7.21, 1.7, 24.03], [-7.21, 5.1, 24.03], [-9.62, 0.05, 25.75], [0.0, 3.37, 25.68], [-7.18, 6.79, 25.71], [-7.23, 4.98, 27.27], [-7.14, 1.63, 27.63], [-9.61, 3.15, 29.09], [-0.04, 6.71, 28.98], [-7.22, 3.51, 28.94], [-7.47, 5.18, 30.49], [-4.2, 4.59, 46.5], [-1.72, 3.86, 46.5], [-7.03, 5.41, 46.3], [-8.5, 3.02, 46.3], [-3.85, 1.93, 45.46], [-2.08, 6.51, 45.46], [-6.57, 1.22, 45.45], [-8.97, 0.42, 45.45], [-4.82, 6.29, 44.7], [-1.11, 2.15, 44.7], [-7.77, 4.22, 44.78], [-5.73, 3.67, 44.32], [-0.2, 4.77, 44.31], [-2.96, 4.22, 43.86], [-7.35, 5.89, 43.41], [-8.19, 2.55, 43.41], [-4.16, 2.51, 43.41], [-1.76, 5.93, 43.41], [-2.96, 0.82, 42.91], [-0.18, 0.29, 42.52], [-5.75, 1.36, 42.52], [-1.09, 2.89, 42.15], [-4.84, 5.56, 42.15], [-7.77, 0.82, 42.12], [-8.97, 4.61, 41.42], [-6.57, 3.84, 41.41], [-2.14, 5.38, 41.28], [-3.78, 3.07, 41.28], [-8.59, 1.98, 40.44], [-6.95, 6.47, 40.44], [-1.76, 1.21, 40.3], [-4.16, 0.44, 40.3], [-0.02, 6.29, 39.56], [-5.9, 2.16, 39.56], [-2.96, 4.22, 39.6], [-0.93, 3.68, 39.2], [-5.0, 4.76, 39.19], [-7.77, 4.23, 38.77], [-2.53, 5.92, 38.29], [-3.39, 2.52, 38.3], [-8.98, 2.53, 38.3], [-6.56, 5.92, 38.29], [-7.77, 0.82, 37.81], [-4.99, 0.28, 37.39], [-0.94, 1.36, 37.39], [-5.91, 2.9, 37.03], [-0.03, 5.56, 37.03], [-2.96, 0.8, 36.96], [-4.17, 4.61, 36.26], [-1.76, 3.85, 36.26], [-6.96, 5.39, 36.16], [-8.58, 3.08, 36.15], [-3.76, 1.99, 35.34], [-2.16, 6.46, 35.25], [-6.57, 1.23, 35.18], [-8.99, 0.45, 35.18], [-4.82, 6.3, 34.41], [-1.1, 2.16, 34.43], [-7.82, 4.24, 34.43], [-5.78, 3.66, 34.06], [-0.22, 4.8, 33.96], [-2.99, 4.18, 33.52], [-7.35, 6.04, 33.32], [-8.2, 2.51, 33.14], [-4.31, 2.43, 33.21], [-1.71, 5.97, 33.0], [-2.99, 0.86, 32.74], [-0.14, 0.3, 32.05], [-5.78, 1.37, 32.11], [-1.1, 2.8, 32.0], [-4.89, 5.53, 31.97], [-7.76, 0.78, 31.9]], "largest_force_eV_per_A": 0.033}, "notes_on_the_results": {"warnings": ["Ca₃SnO's bare levels, and so the dipole, are those of its partly filled plane, and may be far from a real surface's. So may the line-up, where the crystals hardly bond.", "r²SCAN all but closes Ca₃SnO's gap, so its edges are less sure.", "The Fermi level has reached r²SCAN's own valence band, whose carriers hold it back, so the barriers are less sure. The edges are read just behind the relaxed atoms.", "A negative barrier's size isn't reliable, since the edges were corrected after the charge had settled, and the k-mesh misses the band's extremum. It means that there is little or no barrier, and that the other is about the gap."]}, "run_times": ["structure search with the learned potential PET-MAD and D3 (142 atoms): 312 s on 16 vCPUs (AMD EPYC).", "r²SCAN+rVV10 potentials and edges of a bulk crystal in our DFT code (5 atoms): 4 s on 16 vCPUs (AMD EPYC).", "HSE06 band edges of a bulk crystal in our DFT code (5 atoms): 8 s on 16 vCPUs (AMD EPYC).", "r²SCAN+rVV10 relaxation of a slab in our DFT code, 7 runs (70 to 142 atoms): 97 to 1,569 s each on 16 vCPUs (Intel Xeon).", "r²SCAN+rVV10 single point of a slab in our DFT code, 3 runs (142 atoms): 278 to 339 s each on 60 vCPUs (Intel Xeon).", "r²SCAN+rVV10 single point of a slab in our DFT code, 4 runs (70 to 72 atoms): 114 to 202 s each on 16 vCPUs (AMD EPYC, Intel Xeon)."]}